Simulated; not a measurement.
{"material": "P-62m Pd₂Si(11-21) on R-3m Ba₃As₂O₈(0001)", "family": "metals on semiconductors and insulators", "design": {"substrate": "Ba3As2O8", "film": "Pd2Si", "fit": 1}, "method": "One abrupt interface between two stoichiometric slabs in vacuum, at 0 K, with the film strained to the substrate. Indices are on the axes of each space group's standard setting. Each crystal was relaxed beforehand in r²SCAN+rVV10 in VASP. The learned potential PET-MAD ranked its faces and endings, and with D3 chose the arrangement, and but for magnetic metals and some other magnets set the film's thinning and inner displacements and each slab's far face, which DFT holds as they are. r²SCAN+rVV10 in our DFT code (PAW, 480 eV, dipole correction) relaxed up to 6 Å on each side of the interface, and the same atoms of each slab alone, for up to three pairs of endings. The values are those of the pair with the highest work of separation less the cost of its two cuts, which is the potential's less what the bare slabs gain in DFT. Band edges are those of the unstrained bulk crystals in HSE06, plus any spin–orbit shift from r²SCAN in VASP, lined up by the atoms' potentials in each slab's middle, and followed to the interface along any field there.", "check_against_measurements": {"summary": "The barriers were compared with published measurements on 249 pairs, whatever face was measured and with a pair's two barriers related by its measured gap, and were 0.45 eV off for electrons and 0.53 for holes (root mean square), with the largest misses on wide gaps. Their differences between two substrates under one metal beat predicting none, though for electrons only narrowly without the gaps of over 5 eV, but those between two metals on one substrate didn't: they were 0.44 eV off against 0.38, though 70% of those measured at 0.2 eV or more had the right sign. The works were compared with those of 62 pairs, mostly from liquid drops on ceramics or glass and then raised by 28% (the median by which the solid metals' calculated surface energies exceed their liquids' measured surface tensions), and were 0.76 J/m² too high on average, most of all on nitrides, SiC and diamond, and their differences were worse than predicting none (1.04 against 0.54 J/m²). The dipole is unchecked. Where two metals' barriers were calculated to differ by 0.65 eV or more, the measured difference was typically a third of that, so a ranking of metals is the calculation's, and may not hold in real contacts. The 25 electron barriers that were calculated at 0.6 eV or less, with 1.5 eV or more for holes, were 0.5 eV too low on average. About a fifth of the library was added after this comparison: most of its magnets, ordered alloys and semimetals, every crystal of over 24 atoms, and those with Pr, Nd or a noble gas. Eleven electron barriers with those metals, seven of them Cr's, were then 0.77 eV off, or 0.43 without Cr on BN, which was 2.2 eV too low. Three more were stopped unfinished.", "properties": {"electron barrier": {"bar": "missed, with an error in a change of substrate of 0.63 eV, against a bar of 0.40 and 1.31 for predicting no change", "least_change_taken_as_resolved": "0.65 eV"}, "hole barrier": {"bar": "missed, with an error in a change of substrate of 0.80 eV, against a bar of 0.40 and 1.71 for predicting no change", "least_change_taken_as_resolved": "0.8 eV"}}, "failed": {"a barrier's change between two metals on one substrate": "an error of 0.44 eV, against a bar of 0.40 and 0.38 for predicting no change", "work of separation": "an error in a change of 1.04 J/m², against a bar of 0.45 and 0.54 for predicting no change"}}, "known_limit": "Against measurements of liquid metals on crystals with a gap, this method's works of separation did worse than predicting no change. They are those of ideal, clean faces, and can be many times the measured ones, above all on diamond, SiC and nitrides. Our DFT code often warns that a k-mesh, which is shifted off Γ, lacks the crystal's symmetry. For 107 bulk crystals with that warning, the HSE06 gaps were within 0.1 eV of VASP's. Its effect on the slabs is untested.", "warnings": ["Nothing tests how far the two crystals would react in time, or whether this interface could be grown. Other faces, endings or oxygen contents can give very different values."], "caution": "Some of these results are doubtful; see the notes after them.", "substrate": {"formula": "Ba3As2O8", "space_group": "R-3m", "lattice_lengths_A": [5.752, 5.752, 21.204], "face": "(0001)", "cells_in_the_ending": 1, "outer_planes_before_relaxing": "Ba, O₃ at 0.6 Å, As at 1.1 Å, BaO₂ at 2.7 Å", "on_the_relaxed_bare_face": "each element's outermost atom lies at a depth of 0.0 Å for Ba, 0.4 Å for O and 1.0 Å for As", "hse06_gap_eV": 6.27, "r2scan_rvv10_gap_without_spin_orbit_coupling_eV": 5.1, "spin_orbit_coupling_included": true, "bare_ionisation_energy_eV": 5.76, "bare_electron_affinity_eV": -0.51}, "film": {"formula": "Pd2Si", "space_group": "P-62m", "lattice_lengths_A": [6.466, 6.466, 3.492], "face": "(11-21)", "cells_in_the_ending": 1, "outer_planes_before_relaxing": "Pd₂Si₂, Pd₃ at 0.6 Å, PdSi at 1.2 Å, Pd₂Si₂ at 2.5 Å", "on_the_relaxed_bare_face": "each element's outermost atom lies at a depth of 0.0 Å for Si and 0.0 Å for Pd", "note": "The lattice lengths are the unstrained crystal's, and the bare levels the strained film's.", "bare_work_function_eV": 5.03}, "fit": "2 cells of Pd₂Si(11-21) on 4 of Ba₃As₂O₈(0001), with [11-2-6] along [10-10], in 114.6 Å² and 246 atoms; the film is strained by +4.7% and +2.7% in the plane and −2.9% along its normal", "values": {"electron_barrier_eV": 2.1, "hole_barrier_eV": 4.17, "work_of_separation_J_per_m2": 0.61, "shortest_distance_across_A": 1.8, "interface_dipole_eV": 3.44}, "standard_errors": {}, "definitions": {"electron_barrier_eV": "The substrate's conduction edge less the Fermi level.", "hole_barrier_eV": "The Fermi level less the substrate's valence edge.", "work_of_separation_J_per_m2": "The energy to part the interface into two relaxed slabs, with the film still strained.", "shortest_distance_across_A": "The shortest distance between an atom of the substrate and one of the film.", "interface_dipole_eV": "How far joining raises the film's levels against the substrate's, from where a common vacuum level puts them."}, "search": ["the learned potential PET-MAD, with D3's dispersion, relaxed 32 placings, and has a work of separation of 0.77 J/m² for this one", "Ba₃As₂O₈ ends, before relaxing and in one cell of its face, in Ba, O₃ at 0.6 Å, As at 1.1 Å, BaO₂ at 2.7 Å", "Pd₂Si ends, before relaxing and in one cell of its face, in Pd₂Si₂, Pd₃ at 0.6 Å, PdSi at 1.2 Å, Pd₂Si₂ at 2.5 Å"], "other_endings": [], "bonding": "shortest distance across 1.80 Å (Si–O, the film's atom first); contacts within 1.17 times their covalent radii and 0.7 Å of both atoms' shortest: Si–O 2.6 per nm² at 1.80–1.81 Å, Pd–Ba 9.6 per nm² at 2.96–3.72 Å, Si–Ba 0.9 per nm² at 3.36 Å", "structure": {"cell_A": [[0.0, 9.963, 0.0], [-11.504, 0.0, 0.0], [0.0, 0.0, 46.08]], "symbols": "Ba O O O As O Ba O As O O O Ba Ba O O O As O Ba O As O O O Ba Ba O O O As O Ba O As O O O Ba Ba O O O As O Ba O As O O O Ba Ba O O O As O Ba O As O O O Ba Ba O O O As O Ba O As O O O Ba Ba O O O As O Ba O As O O O Ba Ba O O O As O Ba O As O O O Ba Ba O O O As O Ba O As O O O Ba Ba O O O As O Ba O As O O O Ba Ba O O O As O Ba O As O O O Ba Ba O O O As O Ba O As O O O Ba Si Pd Pd Pd Pd Pd Pd Si Si Si Pd Pd Pd Pd Pd Pd Si Si Si Pd Pd Pd Pd Pd Pd Si Si Si Pd Pd Pd Pd Pd Pd Si Si Si Pd Pd Pd Pd Pd Pd Si Si Si Pd Pd Pd Pd Pd Pd Si Si Si Pd Pd Pd Pd Pd Pd Si Si Si Pd Pd Pd Pd Pd Pd Si Si Si Pd Pd Pd Pd Pd Pd Si Si Si Pd Pd Pd Pd Pd Pd Si Si", "substrate_atoms": 156, "positions_from_the_learned_potential_A": [[-5.75, 9.96, 7.13], [-1.5, 2.44, 7.57], [-4.24, 2.47, 7.57], [-2.89, 0.08, 7.56], [-2.88, 1.66, 8.16], [-5.75, 9.96, 9.59], [-5.75, 3.33, 9.65], [-2.88, 1.65, 9.86], [-5.75, 9.96, 11.28], [-4.26, 4.18, 11.84], [-7.24, 4.18, 11.84], [-5.75, 1.6, 11.84], [-2.88, 1.66, 12.41], [-5.75, 3.32, 14.05], [-4.36, 0.8, 14.62], [-1.39, 0.8, 14.62], [-2.88, 3.38, 14.62], [-5.75, 0.0, 15.2], [-5.75, 3.32, 16.63], [-2.88, 1.66, 16.77], [-2.88, 4.98, 16.9], [-5.75, 3.32, 18.33], [-7.14, 2.52, 18.91], [-4.36, 2.52, 18.91], [-5.75, 4.92, 18.91], [-5.75, 0.0, 19.48], [-2.88, 1.66, 21.12], [-4.35, 4.14, 21.8], [-7.12, 4.17, 21.65], [-5.74, 1.75, 21.6], [-5.77, 3.33, 22.22], [-3.38, 1.33, 23.96], [-5.84, 0.16, 23.82], [-5.92, 3.19, 23.89], [-2.97, 1.62, 25.56], [-4.3, 0.99, 26.59], [-1.58, 0.8, 25.99], [-2.92, 3.24, 25.94], [-5.85, 3.41, 26.34], [-8.62, 4.98, 7.13], [-4.37, 7.43, 7.57], [-7.12, 7.45, 7.57], [-5.77, 5.06, 7.56], [-5.75, 6.64, 8.16], [-8.63, 4.98, 9.59], [-8.63, 8.31, 9.65], [-5.75, 6.63, 9.86], [-8.63, 4.98, 11.28], [-7.14, 9.16, 11.84], [-10.12, 9.16, 11.84], [-8.63, 6.58, 11.84], [-5.75, 6.64, 12.41], [-8.63, 8.3, 14.05], [-7.24, 5.78, 14.62], [-4.26, 5.78, 14.62], [-5.75, 8.36, 14.62], [-8.63, 4.98, 15.2], [-8.63, 8.3, 16.63], [-5.75, 6.64, 16.77], [-5.75, 9.96, 16.9], [-8.63, 8.3, 18.33], [-10.02, 7.5, 18.91], [-7.24, 7.5, 18.91], [-8.63, 9.91, 18.91], [-8.63, 4.98, 19.48], [-5.75, 6.64, 21.12], [-7.24, 9.13, 21.71], [-10.03, 9.1, 21.72], [-8.61, 6.73, 21.71], [-8.63, 8.33, 22.28], [-6.17, 6.39, 23.96], [-8.57, 5.05, 23.82], [-8.62, 8.39, 23.97], [-5.64, 6.77, 25.51], [-6.8, 6.12, 26.7], [-4.23, 5.96, 25.9], [-5.6, 8.4, 25.84], [-8.51, 8.69, 26.49], [-11.5, 9.96, 7.13], [-7.25, 2.44, 7.57], [-9.99, 2.47, 7.57], [-8.64, 0.08, 7.56], [-8.63, 1.66, 8.16], [-11.5, 9.96, 9.59], [-11.5, 3.33, 9.65], [-8.63, 1.65, 9.86], [-11.5, 9.96, 11.28], [-10.02, 4.18, 11.84], [-1.49, 4.18, 11.84], [-0.0, 1.6, 11.84], [-8.63, 1.66, 12.41], [-0.0, 3.32, 14.05], [-10.12, 0.8, 14.62], [-7.14, 0.8, 14.62], [-8.63, 3.38, 14.62], [-0.0, 0.0, 15.2], [-11.5, 3.32, 16.63], [-8.63, 1.66, 16.77], [-8.63, 4.98, 16.9], [-0.0, 3.32, 18.33], [-1.39, 2.52, 18.91], [-10.12, 2.52, 18.91], [0.0, 4.92, 18.91], [-0.0, 0.0, 19.48], [-8.63, 1.66, 21.12], [-10.13, 4.11, 21.82], [-1.38, 4.13, 21.7], [-0.03, 1.72, 21.67], [-0.03, 3.29, 22.3], [-8.77, 1.74, 23.66], [-11.43, 0.09, 23.89], [-0.23, 3.16, 23.98], [-8.69, 1.84, 25.35], [-10.01, 1.02, 26.01], [-7.28, 1.08, 25.9], [-8.69, 3.44, 25.89], [-0.14, 3.17, 26.63], [-2.87, 4.98, 7.13], [-10.12, 7.43, 7.57], [-1.37, 7.45, 7.57], [-0.01, 5.06, 7.56], [-11.5, 6.64, 8.16], [-2.88, 4.98, 9.59], [-2.87, 8.31, 9.65], [-0.0, 6.63, 9.86], [-2.88, 4.98, 11.28], [-1.39, 9.16, 11.84], [-4.36, 9.16, 11.84], [-2.88, 6.58, 11.84], [-0.0, 6.64, 12.41], [-2.88, 8.3, 14.05], [-1.49, 5.78, 14.62], [-10.02, 5.78, 14.62], [0.0, 8.36, 14.62], [-2.88, 4.98, 15.2], [-2.88, 8.3, 16.63], [0.0, 6.64, 16.77], [-0.0, 9.96, 16.9], [-2.88, 8.3, 18.33], [-4.26, 7.5, 18.91], [-1.49, 7.5, 18.91], [-2.88, 9.91, 18.91], [-2.88, 4.98, 19.48], [0.0, 6.64, 21.12], [-1.49, 9.11, 21.76], [-4.27, 9.04, 21.82], [-2.84, 6.68, 21.65], [-2.85, 8.25, 22.29], [-10.99, 6.3, 23.96], [-2.72, 5.01, 23.91], [-2.75, 8.04, 23.97], [-11.33, 6.63, 25.57], [-1.21, 5.82, 26.06], [-10.03, 6.04, 26.63], [-11.4, 8.27, 25.9], [-2.66, 8.18, 26.51], [-8.4, 8.28, 38.89], [-8.4, 5.91, 38.95], [-8.4, 3.16, 38.39], [-4.15, 5.2, 38.45], [-1.15, 5.2, 38.45], [-0.49, 2.36, 37.86], [-4.81, 2.37, 37.87], [-10.31, 4.84, 37.92], [-6.49, 4.84, 37.92], [-8.4, 1.31, 36.84], [-8.4, 8.71, 36.56], [-8.4, 5.75, 36.21], [-9.96, 3.24, 36.15], [-6.84, 3.24, 36.15], [-0.39, 5.35, 35.76], [-4.91, 5.35, 35.76], [-10.32, 7.74, 35.46], [-6.48, 7.73, 35.46], [-8.4, 4.03, 34.43], [-8.4, 1.47, 34.39], [-8.39, 8.54, 33.91], [-9.93, 6.0, 33.87], [-6.88, 5.99, 33.87], [-6.22, 3.08, 33.41], [-10.67, 3.18, 33.47], [-4.57, 5.45, 33.28], [-0.73, 5.44, 33.22], [-8.42, 6.84, 32.07], [-8.44, 4.3, 32.01], [-8.15, 1.39, 31.56], [-4.16, 3.78, 31.63], [-1.21, 3.83, 31.5], [-6.12, 5.97, 31.23], [-10.73, 6.25, 31.29], [-10.15, 2.79, 31.14], [-6.53, 3.19, 30.91], [-2.74, 4.63, 29.73], [-8.3, 7.16, 29.58], [-8.06, 4.38, 29.2], [-10.02, 1.24, 29.33], [-6.73, 1.56, 29.1], [-10.96, 4.13, 29.44], [-5.16, 4.03, 29.15], [-10.14, 6.08, 28.42], [-6.45, 6.1, 28.47], [-2.65, 3.3, 38.89], [-2.65, 0.93, 38.95], [-2.65, 8.14, 38.39], [-9.9, 0.22, 38.45], [-6.9, 0.22, 38.45], [-6.24, 7.35, 37.86], [-10.56, 7.35, 37.87], [-4.56, 9.82, 37.92], [-0.74, 9.82, 37.92], [-2.65, 6.29, 36.84], [-2.65, 3.73, 36.56], [-2.65, 0.77, 36.21], [-4.21, 8.22, 36.15], [-1.09, 8.22, 36.15], [-6.14, 0.37, 35.76], [-10.66, 0.37, 35.76], [-4.57, 2.76, 35.46], [-0.73, 2.75, 35.46], [-2.65, 9.01, 34.43], [-2.64, 6.45, 34.39], [-2.64, 3.55, 33.91], [-4.18, 1.02, 33.87], [-1.12, 1.01, 33.87], [-0.41, 8.1, 33.42], [-4.84, 8.07, 33.44], [-10.32, 0.47, 33.33], [-6.46, 0.43, 33.3], [-2.71, 1.84, 32.05], [-2.63, 9.25, 32.04], [-2.72, 6.35, 31.6], [-9.86, 8.98, 31.55], [-6.88, 8.74, 31.61], [-0.43, 1.09, 31.3], [-4.99, 0.99, 31.24], [-4.58, 8.09, 30.97], [-0.79, 8.12, 30.91], [-8.2, 9.65, 29.73], [-2.71, 2.07, 29.56], [-3.03, 9.26, 29.35], [-4.17, 6.58, 29.17], [-1.12, 6.37, 29.22], [-5.88, 8.84, 29.0], [-10.77, 8.47, 29.03], [-4.53, 0.88, 28.35], [-0.84, 0.35, 29.1]], "relaxed_positions_A": [[-5.75, 9.96, 7.13], [-1.5, 2.44, 7.57], [-4.24, 2.47, 7.57], [-2.89, 0.08, 7.56], [-2.88, 1.66, 8.16], [-5.75, 9.96, 9.59], [-5.75, 3.33, 9.65], [-2.88, 1.65, 9.86], [-5.75, 9.96, 11.28], [-4.26, 4.18, 11.84], [-7.24, 4.18, 11.84], [-5.75, 1.6, 11.84], [-2.88, 1.66, 12.41], [-5.75, 3.32, 14.05], [-4.36, 0.8, 14.62], [-1.39, 0.8, 14.62], [-2.88, 3.38, 14.62], [-5.75, 0.0, 15.2], [-5.75, 3.32, 16.63], [-2.88, 1.66, 16.77], [-2.88, 4.98, 16.9], [-5.75, 3.32, 18.33], [-7.14, 2.52, 18.91], [-4.36, 2.52, 18.91], [-5.75, 4.92, 18.91], [-5.75, 0.0, 19.48], [-2.88, 1.66, 21.12], [-4.35, 4.14, 21.74], [-7.12, 4.17, 21.6], [-5.74, 1.75, 21.56], [-5.77, 3.33, 22.19], [-3.37, 1.32, 23.9], [-5.84, 0.17, 23.8], [-5.91, 3.2, 23.85], [-2.98, 1.59, 25.51], [-4.31, 0.98, 26.53], [-1.59, 0.78, 25.94], [-2.91, 3.22, 25.87], [-5.83, 3.41, 26.34], [-8.62, 4.98, 7.13], [-4.37, 7.43, 7.57], [-7.12, 7.45, 7.57], [-5.77, 5.06, 7.56], [-5.75, 6.64, 8.16], [-8.63, 4.98, 9.59], [-8.63, 8.31, 9.65], [-5.75, 6.63, 9.86], [-8.63, 4.98, 11.28], [-7.14, 9.16, 11.84], [-10.12, 9.16, 11.84], [-8.63, 6.58, 11.84], [-5.75, 6.64, 12.41], [-8.63, 8.3, 14.05], [-7.24, 5.78, 14.62], [-4.26, 5.78, 14.62], [-5.75, 8.36, 14.62], [-8.63, 4.98, 15.2], [-8.63, 8.3, 16.63], [-5.75, 6.64, 16.77], [-5.75, 9.96, 16.9], [-8.63, 8.3, 18.33], [-10.02, 7.5, 18.91], [-7.24, 7.5, 18.91], [-8.63, 9.91, 18.91], [-8.63, 4.98, 19.48], [-5.75, 6.64, 21.12], [-7.25, 9.13, 21.67], [-10.03, 9.09, 21.67], [-8.61, 6.74, 21.67], [-8.63, 8.33, 22.25], [-6.21, 6.4, 23.9], [-8.57, 5.03, 23.8], [-8.63, 8.41, 23.93], [-5.64, 6.76, 25.44], [-6.77, 6.14, 26.67], [-4.23, 5.92, 25.77], [-5.56, 8.4, 25.74], [-8.51, 8.72, 26.49], [-11.5, 9.96, 7.13], [-7.25, 2.44, 7.57], [-9.99, 2.47, 7.57], [-8.64, 0.08, 7.56], [-8.63, 1.66, 8.16], [-11.5, 9.96, 9.59], [-11.5, 3.33, 9.65], [-8.63, 1.65, 9.86], [-11.5, 9.96, 11.28], [-10.02, 4.18, 11.84], [-1.49, 4.18, 11.84], [0.0, 1.6, 11.84], [-8.63, 1.66, 12.41], [0.0, 3.32, 14.05], [-10.12, 0.8, 14.62], [-7.14, 0.8, 14.62], [-8.63, 3.38, 14.62], [0.0, 0.0, 15.2], [-11.5, 3.32, 16.63], [-8.63, 1.66, 16.77], [-8.63, 4.98, 16.9], [0.0, 3.32, 18.33], [-1.39, 2.52, 18.91], [-10.12, 2.52, 18.91], [0.0, 4.92, 18.91], [0.0, 0.0, 19.48], [-8.63, 1.66, 21.12], [-10.13, 4.11, 21.76], [-1.37, 4.12, 21.65], [-0.02, 1.72, 21.63], [-0.02, 3.29, 22.27], [-8.81, 1.83, 23.61], [-11.45, 0.1, 23.86], [-0.23, 3.16, 23.94], [-8.71, 1.87, 25.3], [-10.03, 1.03, 25.94], [-7.3, 1.09, 25.79], [-8.71, 3.45, 25.88], [-0.16, 3.15, 26.68], [-2.87, 4.98, 7.13], [-10.12, 7.43, 7.57], [-1.37, 7.45, 7.57], [-0.01, 5.06, 7.56], [-11.5, 6.64, 8.16], [-2.88, 4.98, 9.59], [-2.87, 8.31, 9.65], [-0.0, 6.63, 9.86], [-2.88, 4.98, 11.28], [-1.39, 9.16, 11.84], [-4.36, 9.16, 11.84], [-2.88, 6.58, 11.84], [0.0, 6.64, 12.41], [-2.88, 8.3, 14.05], [-1.49, 5.78, 14.62], [-10.02, 5.78, 14.62], [0.0, 8.36, 14.62], [-2.88, 4.98, 15.2], [-2.88, 8.3, 16.63], [0.0, 6.64, 16.77], [0.0, 9.96, 16.9], [-2.88, 8.3, 18.33], [-4.26, 7.5, 18.91], [-1.49, 7.5, 18.91], [-2.88, 9.91, 18.91], [-2.88, 4.98, 19.48], [0.0, 6.64, 21.12], [-1.5, 9.12, 21.69], [-4.27, 9.03, 21.77], [-2.84, 6.68, 21.61], [-2.85, 8.25, 22.26], [-10.96, 6.28, 23.9], [-2.69, 4.98, 23.88], [-2.72, 8.04, 23.92], [-11.32, 6.62, 25.51], [-1.18, 5.77, 25.98], [-10.02, 6.08, 26.6], [-11.43, 8.26, 25.8], [-2.65, 8.11, 26.5], [-8.41, 8.31, 38.93], [-8.41, 5.94, 38.98], [-8.41, 3.18, 38.43], [-4.16, 5.23, 38.49], [-1.16, 5.23, 38.48], [-0.49, 2.39, 37.9], [-4.82, 2.4, 37.9], [-10.32, 4.87, 37.95], [-6.5, 4.86, 37.96], [-8.41, 1.33, 36.88], [-8.41, 8.74, 36.6], [-8.41, 5.77, 36.25], [-9.97, 3.26, 36.18], [-6.85, 3.26, 36.18], [-0.4, 5.38, 35.79], [-4.92, 5.38, 35.79], [-10.33, 7.76, 35.5], [-6.49, 7.76, 35.5], [-8.41, 4.06, 34.47], [-8.41, 1.49, 34.43], [-8.4, 8.56, 33.94], [-9.94, 6.02, 33.9], [-6.88, 6.02, 33.9], [-6.24, 3.14, 33.44], [-10.71, 3.25, 33.51], [-4.59, 5.49, 33.33], [-0.74, 5.46, 33.26], [-8.43, 6.87, 32.1], [-8.46, 4.34, 32.02], [-8.09, 1.43, 31.57], [-4.14, 3.87, 31.67], [-1.19, 3.88, 31.48], [-6.09, 6.01, 31.3], [-10.77, 6.34, 31.35], [-10.13, 2.71, 31.27], [-6.49, 3.24, 30.93], [-2.75, 4.63, 29.69], [-8.3, 7.12, 29.6], [-7.89, 4.35, 29.22], [-10.04, 1.21, 29.42], [-6.7, 1.56, 29.12], [-10.72, 4.17, 29.55], [-5.08, 4.01, 29.14], [-10.17, 6.16, 28.4], [-6.41, 6.14, 28.44], [-2.66, 3.33, 38.93], [-2.66, 0.96, 38.98], [-2.66, 8.16, 38.43], [-9.91, 0.25, 38.49], [-6.91, 0.25, 38.48], [-6.25, 7.37, 37.9], [-10.57, 7.38, 37.9], [-4.57, 9.85, 37.95], [-0.74, 9.84, 37.96], [-2.66, 6.31, 36.88], [-2.66, 3.76, 36.6], [-2.66, 0.79, 36.25], [-4.21, 8.24, 36.18], [-1.1, 8.24, 36.18], [-6.15, 0.4, 35.79], [-10.67, 0.4, 35.79], [-4.58, 2.78, 35.5], [-0.74, 2.78, 35.5], [-2.66, 9.04, 34.47], [-2.65, 6.48, 34.43], [-2.65, 3.58, 33.94], [-4.19, 1.04, 33.9], [-1.13, 1.04, 33.9], [-0.45, 8.11, 33.42], [-4.85, 8.08, 33.46], [-10.35, 0.47, 33.39], [-6.47, 0.45, 33.33], [-2.72, 1.9, 32.1], [-2.67, 9.33, 32.05], [-2.66, 6.41, 31.59], [-9.84, 9.01, 31.61], [-6.89, 8.77, 31.62], [-0.48, 1.12, 31.32], [-5.07, 1.15, 31.36], [-4.59, 8.13, 30.99], [-0.86, 8.14, 30.9], [-8.19, 9.64, 29.71], [-2.76, 2.04, 29.61], [-3.08, 9.25, 29.33], [-4.16, 6.59, 29.22], [-1.06, 6.29, 29.25], [-5.91, 8.81, 29.01], [-10.73, 8.46, 29.1], [-4.57, 0.82, 28.3], [-0.88, 0.27, 29.15]], "largest_force_eV_per_A": 0.039}, "notes_on_the_results": {"warnings": ["The joined cell has rearranged, moving an atom of Pd in Pd₂Si by 1.5 Å, and another search could end elsewhere."]}, "run_times": ["structure search with the learned potential PET-MAD and D3 (246 atoms): 673 s on 16 vCPUs (AMD EPYC).", "r²SCAN+rVV10 potentials and edges of a bulk crystal in our DFT code (13 atoms): 8 s on 16 vCPUs (AMD EPYC).", "HSE06 band edges of a bulk crystal in our DFT code (13 atoms): 15 s on 16 vCPUs (AMD EPYC).", "r²SCAN+rVV10 relaxation of a slab in our DFT code, 3 runs (90 to 246 atoms): 133 to 2,153 s each on 16 vCPUs (Intel Xeon).", "r²SCAN+rVV10 single point of a slab in our DFT code (246 atoms): 997 s on 60 vCPUs (Intel Xeon).", "r²SCAN+rVV10 single point of a slab in our DFT code, 2 runs (90 to 156 atoms): 327 to 358 s each on 16 vCPUs (Intel Xeon)."]}